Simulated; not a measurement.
{"series": "Adsorption of the fluoromethanes on fluorinated monoclinic ZrO₂(-111), with 18.0 F per nm²", "what_changes": "the number of F", "about": "These values are gathered from the members' own records, and the series may have further members that aren't given here. A pair of members is compared in the methods that have both. The methods disagree on it if two put it in opposite orders, each by more than any stated margin, and it's otherwise too close to tell if one is within that margin. Signs are counted likewise. A percentage is null where the mean size is within the margin. Agreement between methods doesn't show that they're right.", "quantities": [{"quantity": "adsorption energy, in eV", "methods_and_checks": ["Plane-wave PAW DFT, with one adsorbate in a periodic slab's cell. A learned potential proposed the poses, r²SCAN+rVV10 relaxed the best, and the other functionals took its lowest structure, which they relaxed again on metals and left as it was elsewhere, so another form may be lower in them. Each value is for the lowest structure found in which the adsorbate stays whole, counted from the clean slab and the free adsorbate, and is negative for binding. A member that reacted in every start, or in effect in its lowest structure, is missing. Reactions weren't searched for and no barrier was calculated, so a member with no remark on a lower product may be only metastable too. Members can also differ in their cell, as each one's coverage shows, and unlike surfaces in their slab's thickness and in how fully they're ended."], "members": [{"member": "CH4", "note": "0.8 per nm²; no bond to the surface; counted from a metastable form of the clean slab; its class is unchecked against measurements", "r²SCAN+rVV10": -0.19, "rev-vdW-DF2": -0.14, "RPBE-D3": -0.17, "HSE06-D3": -0.2, "ωB97M-V": -0.2}, {"member": "CHF3", "note": "0.8 per nm²; F bonded to the surface's Zr at 2.61 Å; counted from a metastable form of the clean slab; its class is unchecked against measurements", "r²SCAN+rVV10": -0.44, "rev-vdW-DF2": -0.25, "RPBE-D3": -0.06, "HSE06-D3": -0.29, "ωB97M-V": -0.43}, {"member": "CF4", "note": "0.8 per nm²; no bond to the surface; counted from a metastable form of the clean slab; its class is unchecked against measurements", "r²SCAN+rVV10": -0.31, "rev-vdW-DF2": -0.18, "RPBE-D3": -0.07, "HSE06-D3": -0.2, "ωB97M-V": -0.29}], "agreement": {"margin": 0.05, "all methods": {"on_each_member's_sign": {"agree": 3, "disagree": 0}, "on_each_pair's_order": {"agree": 0, "disagree": 2, "too_close_to_tell": 1}}, "rev-vdW-DF2 against r²SCAN+rVV10": {"on_each_member's_sign": {"agree": 3, "disagree": 0}, "on_each_pair's_order": {"agree": 2, "disagree": 0, "too_close_to_tell": 1}, "mean_difference": 0.123, "mean_absolute_difference_as_percent_of_the_mean_size": 39.4, "mean_absolute_difference_in_changes_between_members_as_percent_of_their_mean_size": 56.0}, "RPBE-D3 against r²SCAN+rVV10": {"on_each_member's_sign": {"agree": 3, "disagree": 0}, "on_each_pair's_order": {"agree": 0, "disagree": 2, "too_close_to_tell": 1}, "mean_difference": 0.213, "mean_absolute_difference_as_percent_of_the_mean_size": 68.1, "mean_absolute_difference_in_changes_between_members_as_percent_of_their_mean_size": 144.0}, "HSE06-D3 against r²SCAN+rVV10": {"on_each_member's_sign": {"agree": 3, "disagree": 0}, "on_each_pair's_order": {"agree": 2, "disagree": 0, "too_close_to_tell": 1}, "mean_difference": 0.0833, "mean_absolute_difference_as_percent_of_the_mean_size": 28.7, "mean_absolute_difference_in_changes_between_members_as_percent_of_their_mean_size": 64.0}, "ωB97M-V against r²SCAN+rVV10": {"on_each_member's_sign": {"agree": 3, "disagree": 0}, "on_each_pair's_order": {"agree": 3, "disagree": 0}, "mean_difference": 0.00667, "mean_absolute_difference_as_percent_of_the_mean_size": 4.3, "mean_absolute_difference_in_changes_between_members_as_percent_of_their_mean_size": 12.0}}}]}